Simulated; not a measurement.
{"property": "segregation of a dopant, solute or vacancy to a planar fault", "host": "AlN", "host_structure": "wurtzite", "fault": "inversion domain boundary of the type IDB* on (1 0 -1 0)", "guest": "interstitial H, at a charge of +1", "series": ["Interstitials at the inversion domain boundary of the type IDB* on (1 0 -1 0) in wurtzite AlN"], "definition": "A segregation energy is that of the cell with the guest at a site, less that with it at the reference, 6.3 Å from the fault's middle. A negative one means that the fault binds the guest. The two elements change places across the boundary, and one side is shifted by c/2, so that as built no like atoms bond. The cell has a uniform background of opposite charge, and no free carriers. The record is for this charge alone, which needn't be the stable one.", "method": "r²SCAN, with plane waves and PAW, in a fixed periodic cell of 336 sites, in which the faults lie 19 Å apart and the guest 9.3 Å from its images. The learned potential PET-MAD, which knows no charge, relaxed 40 starts, in the empty spheres and bonds near the fault and far from it. r²SCAN relaxed every atom from 34 starts, among them the potential's lowest forms, shaken and without symmetry. The plane waves faded out smoothly about a cutoff of 510 eV, with Gaussian smearing of 0.01 eV, and energies are taken to zero width. The k-mesh was 2×2×1, shifted off Γ. The DFT code's search for lower electronic states ran on each final structure, and included magnetic ones. HSE06 and PBEsol repeated the main sites as single points on r²SCAN's structures, at 480 and 480 eV. The structures were scaled by 1.002 for PBEsol, which brings the pure host to that functional's own volume. There is no spin–orbit coupling, and no vibration or temperature. Neighbours are listed out to 2.30 Å, or to 1.22 times the nearest one's distance if that is more.", "known_errors": "No segregation energy has been checked against a measurement. Wider or longer cells moved ten guests' energies by 0.003 eV (3%) on average, and at most by 0.019. A search with about three times the starts, and harder shakes, changed one of 32 cases drawn at random by over 0.01 eV: an interstitial H, by 0.08. None of those guests had a lone pair.", "segregation_energy_on_the_lowest_site_found_in_the_fault's_own_layers_eV": {"r2SCAN": -0.516, "HSE06": -0.512, "PBEsol": -0.537}, "agreement": "The methods agree on the sign. They span 0.025, or 5% of their mean size.", "sites": [{"height_ang": -0.41, "segregation_energy_eV": {"r2SCAN": -0.334}, "r2SCAN": {"neighbours_ang": "1 N at 1.033, 1 Al at 1.954, 2 Al at 2.213, 1 Al at 2.227", "bader_charge_e": 0.32, "gap_on_a_mesh_that_misses_the_band_edges_eV": 4.73}}, {"height_ang": -0.71, "segregation_energy_eV": {"r2SCAN": 0.23}, "r2SCAN": {"neighbours_ang": "1 N at 1.036, 2 Al at 1.998, 1 Al at 2.004", "bader_charge_e": 0.35, "gap_on_a_mesh_that_misses_the_band_edges_eV": 4.6}}, {"height_ang": -1.4, "segregation_energy_eV": {"r2SCAN": -0.516, "HSE06": -0.512, "PBEsol": -0.537}, "r2SCAN": {"neighbours_ang": "1 N at 1.021, 1 Al at 2.072, 2 Al at 2.186", "bader_charge_e": 0.28, "gap_on_a_mesh_that_misses_the_band_edges_eV": 4.78}}, {"height_ang": -1.78, "segregation_energy_eV": {"r2SCAN": 0.21}, "r2SCAN": {"neighbours_ang": "1 N at 1.008, 1 Al at 1.958", "bader_charge_e": 0.24, "gap_on_a_mesh_that_misses_the_band_edges_eV": 4.73}}, {"height_ang": -1.88, "segregation_energy_eV": {"r2SCAN": 0.333}, "r2SCAN": {"neighbours_ang": "1 N at 1.026, 1 Al at 1.951, 2 Al at 2.009, 1 Al at 2.090, 1 N at 2.207, 2 N at 2.287", "bader_charge_e": 0.34, "gap_on_a_mesh_that_misses_the_band_edges_eV": 4.79}}, {"height_ang": -2.45, "segregation_energy_eV": {"r2SCAN": 0.26}, "r2SCAN": {"neighbours_ang": "1 N at 1.033, 1 Al at 1.929, 1 Al at 2.012, 1 Al at 2.047, 1 N at 2.169", "bader_charge_e": 0.36, "gap_on_a_mesh_that_misses_the_band_edges_eV": 4.72}}, {"height_ang": -2.99, "segregation_energy_eV": {"r2SCAN": 0.08}, "r2SCAN": {"neighbours_ang": "1 N at 1.035, 1 Al at 1.932, 1 Al at 2.006, 1 Al at 2.084, 1 N at 2.146, 1 N at 2.285", "bader_charge_e": 0.36, "gap_on_a_mesh_that_misses_the_band_edges_eV": 4.78}}, {"height_ang": -3.41, "segregation_energy_eV": {"r2SCAN": 0.23}, "r2SCAN": {"neighbours_ang": "1 N at 1.025, 1 Al at 1.876, 2 Al at 2.069, 1 N at 2.111, 1 Al at 2.118", "bader_charge_e": 0.32, "gap_on_a_mesh_that_misses_the_band_edges_eV": 4.84}}, {"height_ang": -3.42, "segregation_energy_eV": {"r2SCAN": 0.164}, "r2SCAN": {"neighbours_ang": "1 N at 1.033, 2 Al at 1.981, 1 Al at 2.031, 2 N at 2.245", "bader_charge_e": 0.36, "gap_on_a_mesh_that_misses_the_band_edges_eV": 4.8}}, {"height_ang": -3.59, "segregation_energy_eV": {"r2SCAN": -0.028}, "r2SCAN": {"neighbours_ang": "1 N at 1.010, 1 Al at 1.984", "bader_charge_e": 0.23, "gap_on_a_mesh_that_misses_the_band_edges_eV": 4.7}}, {"height_ang": -4.52, "segregation_energy_eV": {"r2SCAN": 0.022}, "r2SCAN": {"neighbours_ang": "1 N at 1.010, 1 Al at 1.971", "bader_charge_e": 0.23, "gap_on_a_mesh_that_misses_the_band_edges_eV": 4.72}}, {"height_ang": -4.61, "segregation_energy_eV": {"r2SCAN": 0.29}, "r2SCAN": {"neighbours_ang": "1 N at 1.025, 1 Al at 1.917, 2 Al at 2.032, 1 Al at 2.092, 1 N at 2.172", "bader_charge_e": 0.33, "gap_on_a_mesh_that_misses_the_band_edges_eV": 4.87}}, {"height_ang": -4.7, "segregation_energy_eV": {"r2SCAN": 0.108}, "r2SCAN": {"neighbours_ang": "1 N at 1.035, 2 Al at 1.967, 1 Al at 2.051, 2 N at 2.232", "bader_charge_e": 0.36, "gap_on_a_mesh_that_misses_the_band_edges_eV": 4.82}}, {"height_ang": -5.08, "segregation_energy_eV": {"r2SCAN": 0.147}, "r2SCAN": {"neighbours_ang": "1 N at 1.033, 1 Al at 1.957, 1 Al at 1.996, 1 Al at 2.060, 1 N at 2.208, 1 N at 2.268", "bader_charge_e": 0.36, "gap_on_a_mesh_that_misses_the_band_edges_eV": 4.78}}, {"height_ang": -6.1, "segregation_energy_eV": {"r2SCAN": 0.143}, "r2SCAN": {"neighbours_ang": "1 N at 1.034, 2 Al at 1.973, 1 Al at 2.045, 2 N at 2.240", "bader_charge_e": 0.36, "gap_on_a_mesh_that_misses_the_band_edges_eV": 4.86}}, {"height_ang": -6.17, "segregation_energy_eV": {"r2SCAN": 0.267}, "r2SCAN": {"neighbours_ang": "1 N at 1.025, 1 Al at 1.911, 2 Al at 2.039, 1 Al at 2.097, 1 N at 2.163", "bader_charge_e": 0.33, "gap_on_a_mesh_that_misses_the_band_edges_eV": 4.92}}, {"height_ang": -6.29, "role": "the reference", "stands_at_eV": 0.0, "r2SCAN": {"neighbours_ang": "1 N at 1.010, 1 Al at 1.976", "bader_charge_e": 0.24, "gap_on_a_mesh_that_misses_the_band_edges_eV": 4.78}}, {"height_ang": -7.38, "segregation_energy_eV": {"r2SCAN": 0.134}, "r2SCAN": {"neighbours_ang": "1 N at 1.034, 2 Al at 1.972, 1 Al at 2.048, 2 N at 2.238", "bader_charge_e": 0.36, "gap_on_a_mesh_that_misses_the_band_edges_eV": 4.86}}, {"height_ang": -7.76, "segregation_energy_eV": {"r2SCAN": 0.134}, "r2SCAN": {"neighbours_ang": "1 N at 1.034, 1 Al at 1.958, 1 Al at 1.990, 1 Al at 2.064, 1 N at 2.210, 1 N at 2.261", "bader_charge_e": 0.36, "gap_on_a_mesh_that_misses_the_band_edges_eV": 4.86}}], "clean_fault_r2SCAN": {"energy_mJ_per_m2": 245, "expansion_along_the_normal_ang": 0.029, "volume_for_each_site_ang3": 10.42}, "perfect_crystal_r2SCAN": {"space_group": "P6_3mc (186)", "unstrained_cell_to_which_the_indices_refer": {"a_ang": 3.107, "b_ang": 3.107, "c_ang": 4.979, "alpha": 90.0, "beta": 90.0, "gamma": 120.0}, "bulk_modulus_at_fixed_shape_and_sites_GPa": 211, "unstrained_gap_eV": 4.91}, "structures_r2SCAN": {"about": "The atoms are those nearest the guest, in Å from it, with z along the fault's normal.", "cell_ang": [[9.321, 0.0, 0.0], [0.0, 9.958, 0.0], [0.0, 0.0, 37.73]], "at_a_height_of_-1.4_ang": ["H 0.000 0.000 0.000", "N 0.000 -0.921 0.441", "Al 0.000 1.986 0.591", "Al -1.608 -1.417 -0.429", "Al 1.608 -1.417 -0.429", "Al 0.000 -0.576 2.318", "N -1.560 1.801 -0.405", "N 1.560 1.801 -0.405", "N 0.000 1.333 2.319", "N -1.553 -0.752 -2.185", "N 1.553 -0.752 -2.185", "Al -1.548 1.154 -2.200", "Al 1.548 1.154 -2.200", "N 3.100 -0.760 0.461", "N -3.100 -0.760 0.461", "Al 3.099 1.166 0.460", "Al -3.099 1.166 0.460", "Al 0.000 -1.330 -3.109"], "at_the_reference": ["H 0.000 0.000 0.000", "N 0.002 -1.010 0.003", "Al 0.003 1.976 0.003", "Al -1.597 -1.420 -0.928", "Al 1.602 -1.420 -0.928", "Al 0.003 -1.417 1.857", "N -1.577 1.798 -0.913", "N 0.003 1.798 1.828", "N 1.583 1.798 -0.913", "N -3.093 -0.760 -0.005", "N -1.552 -0.759 -2.678", "N -1.540 -0.757 2.688", "N 3.098 -0.760 -0.005", "N 1.557 -0.759 -2.678", "N 1.546 -0.757 2.688", "Al -3.099 1.144 0.002", "Al 3.105 1.144 0.002", "Al -1.551 1.145 2.694", "Al -1.549 1.146 -2.698", "Al 1.556 1.144 2.694", "Al 1.555 1.146 -2.698"]}, "run_times": ["r²SCAN relaxation of the perfect crystal, in the DFT code (4 atoms): 10 s on 8 vCPUs (AMD EPYC).", "a search of a boundary's structures on the learned potential PET-MAD (56 atoms): 50 s on 16 vCPUs (AMD EPYC).", "r²SCAN relaxation of a fault, with single points of it and of the perfect crystal, in the DFT code (56 atoms): 285 s on 16 vCPUs (AMD EPYC).", "a search of a guest's sites and forms on the learned potential PET-MAD (336 atoms): 450 s on 16 vCPUs (AMD EPYC).", "r²SCAN runs of the wide cell without a guest, in the DFT code, 2 runs (336 atoms): 19 to 100 s each on 16 vCPUs (AMD EPYC).", "r²SCAN relaxation and single point of a guest at one site, in the DFT code, 34 runs (337 atoms): 341 to 1,082 s each on 16 vCPUs (AMD EPYC, Intel Xeon).", "HSE06 single points on r²SCAN's structures, in the DFT code (337 atoms): 2,204 s on 32 vCPUs (Intel Xeon).", "PBEsol search for the perfect crystal's volume, in the DFT code (4 atoms): 4 s on 8 vCPUs (AMD EPYC).", "PBEsol single points on r²SCAN's structures, in the DFT code, 2 runs (337 atoms): 101 to 304 s each on 16 vCPUs (AMD EPYC, Intel Xeon)."]}